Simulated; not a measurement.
{"material": "P-6m2 WN(10-10) on Pnma BaSi₂O₅(100)", "family": "metals on semiconductors and insulators", "design": {"substrate": "BaSi2O5", "film": "WN", "fit": 1}, "method": "One abrupt interface between two stoichiometric slabs in vacuum, at 0 K, with the film strained to the substrate. Indices are on the axes of each space group's standard setting. Each crystal was relaxed beforehand in r²SCAN+rVV10 in VASP. The learned potential PET-MAD ranked its faces and endings, and with D3 chose the arrangement, and but for magnetic metals and some other magnets set the film's thinning and inner displacements and each slab's far face, which DFT holds as they are. r²SCAN+rVV10 in our DFT code (PAW, 480 eV, dipole correction) relaxed up to 6 Å on each side of the interface, and the same atoms of each slab alone, for up to three pairs of endings. The values are those of the pair with the highest work of separation less the cost of its two cuts, which is the potential's less what the bare slabs gain in DFT. Band edges are those of the unstrained bulk crystals in HSE06, plus any spin–orbit shift from r²SCAN in VASP, lined up by the atoms' potentials in each slab's middle, and followed to the interface along any field there.", "check_against_measurements": {"summary": "The barriers were compared with published measurements on 249 pairs, whatever face was measured and with a pair's two barriers related by its measured gap, and were 0.45 eV off for electrons and 0.53 for holes (root mean square), with the largest misses on wide gaps. Their differences between two substrates under one metal beat predicting none, though for electrons only narrowly without the gaps of over 5 eV, but those between two metals on one substrate didn't: they were 0.44 eV off against 0.38, though 70% of those measured at 0.2 eV or more had the right sign. The works were compared with those of 62 pairs, mostly from liquid drops on ceramics or glass and then raised by 28% (the median by which the solid metals' calculated surface energies exceed their liquids' measured surface tensions), and were 0.76 J/m² too high on average, most of all on nitrides, SiC and diamond, and their differences were worse than predicting none (1.04 against 0.54 J/m²). The dipole is unchecked. Where two metals' barriers were calculated to differ by 0.65 eV or more, the measured difference was typically a third of that, so a ranking of metals is the calculation's, and may not hold in real contacts. The 25 electron barriers that were calculated at 0.6 eV or less, with 1.5 eV or more for holes, were 0.5 eV too low on average. About a fifth of the library was added after this comparison: most of its magnets, ordered alloys and semimetals, every crystal of over 24 atoms, and those with Pr, Nd or a noble gas. Eleven electron barriers with those metals, seven of them Cr's, were then 0.77 eV off, or 0.43 without Cr on BN, which was 2.2 eV too low. Three more were stopped unfinished.", "properties": {"electron barrier": {"bar": "missed, with an error in a change of substrate of 0.63 eV, against a bar of 0.40 and 1.31 for predicting no change", "least_change_taken_as_resolved": "0.65 eV"}, "hole barrier": {"bar": "missed, with an error in a change of substrate of 0.80 eV, against a bar of 0.40 and 1.71 for predicting no change", "least_change_taken_as_resolved": "0.8 eV"}}, "failed": {"a barrier's change between two metals on one substrate": "an error of 0.44 eV, against a bar of 0.40 and 0.38 for predicting no change", "work of separation": "an error in a change of 1.04 J/m², against a bar of 0.45 and 0.54 for predicting no change"}}, "known_limit": "Against measurements of liquid metals on crystals with a gap, this method's works of separation did worse than predicting no change. They are those of ideal, clean faces, and can be many times the measured ones, above all on diamond, SiC and nitrides.", "warnings": ["Only those faces of BaSi₂O₅ that have small cells were tried, so it may have one of lower energy.", "Nothing tests how far the two crystals would react in time, or whether this interface could be grown. Other faces, endings or oxygen contents can give very different values."], "substrate": {"formula": "BaSi2O5", "space_group": "Pnma", "lattice_lengths_A": [13.518, 7.658, 4.581], "face": "(100)", "cells_in_the_ending": 1, "outer_planes_before_relaxing": "Ba, O₂ at 0.6 Å, Si₂O at 1.8 Å, O₂ at 2.4 Å", "on_the_relaxed_bare_face": "each element's outermost atom lies at a depth of 0.0 Å for Ba, 0.3 Å for O and 1.6 Å for Si", "hse06_gap_eV": 6.68, "r2scan_rvv10_gap_without_spin_orbit_coupling_eV": 5.45, "spin_orbit_coupling_included": true, "bare_ionisation_energy_eV": 6.08, "bare_electron_affinity_eV": -0.61}, "film": {"formula": "WN", "space_group": "P-6m2", "lattice_lengths_A": [2.845, 2.845, 2.888], "face": "(10-10)", "cells_in_the_ending": 1, "outer_planes_before_relaxing": "N, W at 0.8 Å, N at 2.5 Å", "on_the_relaxed_bare_face": "each element's outermost atom lies at a depth of 0.0 Å for N and 0.7 Å for W", "note": "The lattice lengths are the unstrained crystal's, and the bare levels the strained film's.", "bare_work_function_eV": 5.18}, "fit": "13 cells of WN(10-10) on 3 of BaSi₂O₅(100), with [1-211] along [01-1], in 105.2 Å² and 274 atoms; the film is strained by +3.0% and −4.3% in the plane and +0.8% along its normal", "values": {"electron_barrier_eV": 5.24, "hole_barrier_eV": 1.44, "work_of_separation_J_per_m2": 0.37, "shortest_distance_across_A": 3.07, "interface_dipole_eV": 0.54}, "standard_errors": {}, "definitions": {"electron_barrier_eV": "The substrate's conduction edge less the Fermi level.", "hole_barrier_eV": "The Fermi level less the substrate's valence edge.", "work_of_separation_J_per_m2": "The energy to part the interface into two relaxed slabs, with the film still strained.", "shortest_distance_across_A": "The shortest distance between an atom of the substrate and one of the film.", "interface_dipole_eV": "How far joining raises the film's levels against the substrate's, from where a common vacuum level puts them."}, "search": ["the learned potential PET-MAD, with D3's dispersion, relaxed 32 placings, and has a work of separation of 0.30 J/m² for this one", "BaSi₂O₅ ends, before relaxing and in one cell of its face, in Ba, O₂ at 0.6 Å, Si₂O at 1.8 Å, O₂ at 2.4 Å", "WN ends, before relaxing and in one cell of its face, in N, W at 0.8 Å, N at 2.5 Å"], "other_endings": [], "bonding": "shortest distance across 3.07 Å (N–Ba, the film's atom first); contacts within 1.17 times their covalent radii and 0.7 Å of both atoms' shortest: N–Ba 5.7 per nm² at 3.07–3.30 Å, W–Ba 2.9 per nm² at 3.54–3.76 Å", "structure": {"cell_A": [[4.581, 7.658, 0.0], [-9.161, 7.658, 0.0], [0.0, 0.0, 46.08]], "symbols": "Ba O O O Si Si O O O O Si Si O O O Ba Ba O O O Si Si O O O O Si Si O O O Ba Ba O O O Si Si O O O O Si Si O O O Ba Ba O O O Si Si O O O O Si Si O O O Ba Ba O O O Si Si O O O O Si Si O O O Ba Ba O O O Si Si O O O O Si Si O O O Ba Ba O O O Si Si O O O O Si Si O O O Ba Ba O O O Si Si O O O O Si Si O O O Ba Ba O O O Si Si O O O O Si Si O O O Ba W N W N W N W N W N W N W N W N W N W N W N W N W N W N W N W N W N W N W N W N W N W N W N W N W N W N W N W N W N W N W N W N W N W N W N W N W N W N W N W N W N W N W N W N W N W N W N W N W N W N W N W N W N W N W N W N W N W N W N W N W N W N W N W N W N", "substrate_atoms": 144, "positions_from_the_learned_potential_A": [[-1.32, 9.57, 7.09], [-3.4, 11.08, 7.44], [-3.4, 8.07, 7.44], [-4.38, 13.4, 8.41], [-8.51, 7.28, 8.7], [-3.93, 11.87, 8.7], [-0.7, 11.09, 9.22], [-0.7, 8.06, 9.22], [-2.99, 11.93, 10.05], [-7.57, 7.21, 10.04], [-1.66, 8.02, 10.55], [-1.66, 11.13, 10.55], [-2.1, 9.57, 10.83], [-1.08, 11.76, 11.87], [-5.66, 7.38, 11.87], [-3.58, 13.4, 12.44], [-1.0, 9.57, 13.61], [-3.5, 11.21, 14.18], [-3.5, 7.94, 14.18], [-2.43, 13.4, 15.21], [-7.49, 7.29, 15.5], [-2.91, 11.86, 15.5], [-1.59, 11.03, 16.0], [-1.59, 8.11, 16.0], [-3.88, 11.94, 16.82], [-8.46, 7.21, 16.82], [-0.62, 8.03, 17.31], [-0.62, 11.11, 17.31], [-0.14, 9.57, 17.61], [-1.21, 11.76, 18.63], [-5.79, 7.38, 18.63], [-3.29, 13.4, 19.2], [-1.29, 9.57, 20.37], [-3.41, 11.2, 20.89], [-3.41, 7.95, 20.9], [-4.41, 13.4, 21.93], [-8.55, 7.29, 22.23], [-3.97, 11.84, 22.23], [-0.72, 11.05, 22.72], [-0.71, 8.11, 22.72], [-3.0, 11.89, 23.54], [-7.58, 7.23, 23.54], [-1.64, 8.05, 24.08], [-1.65, 11.11, 24.07], [-2.1, 9.58, 24.36], [-1.12, 11.89, 25.33], [-5.72, 7.27, 25.36], [-3.62, 13.38, 25.71], [-5.9, 9.57, 7.09], [1.18, 3.42, 7.44], [-7.98, 8.07, 7.44], [0.2, 5.74, 8.41], [0.65, 7.28, 8.7], [0.65, 4.21, 8.7], [-5.28, 11.09, 9.22], [-5.28, 8.06, 9.22], [1.59, 4.27, 10.05], [1.59, 7.21, 10.04], [-6.24, 8.02, 10.55], [-6.24, 11.13, 10.55], [-6.68, 9.57, 10.83], [-5.66, 11.76, 11.87], [3.5, 7.38, 11.87], [1.0, 5.74, 12.44], [-5.58, 9.57, 13.61], [1.08, 3.55, 14.18], [-8.08, 7.94, 14.18], [2.15, 5.74, 15.21], [1.67, 7.29, 15.5], [1.67, 4.2, 15.5], [-6.17, 11.03, 16.0], [-6.17, 8.11, 16.0], [0.7, 4.28, 16.82], [0.7, 7.21, 16.82], [-5.2, 8.03, 17.31], [-5.2, 11.11, 17.31], [-4.72, 9.57, 17.61], [-5.79, 11.76, 18.63], [3.37, 7.38, 18.63], [1.29, 5.74, 19.2], [-5.87, 9.57, 20.37], [1.18, 3.55, 20.9], [-7.98, 7.94, 20.9], [0.19, 5.75, 21.93], [0.62, 7.31, 22.23], [0.62, 4.19, 22.23], [-5.3, 11.04, 22.74], [-5.3, 8.09, 22.74], [1.58, 4.24, 23.54], [1.58, 7.27, 23.55], [-6.24, 8.03, 24.09], [-6.24, 11.1, 24.09], [-6.71, 9.56, 24.34], [-5.71, 11.86, 25.35], [3.46, 7.25, 25.34], [0.97, 5.75, 25.71], [-1.32, 1.92, 7.09], [-3.4, 3.42, 7.44], [1.18, 8.07, 7.44], [-4.38, 5.74, 8.41], [-3.93, 7.28, 8.7], [-3.93, 4.21, 8.7], [-0.7, 3.43, 9.22], [3.88, 8.06, 9.22], [-2.99, 4.27, 10.05], [-2.99, 7.21, 10.04], [2.92, 8.02, 10.55], [-1.66, 3.47, 10.55], [-2.1, 1.92, 10.83], [-1.08, 4.11, 11.87], [-1.08, 7.38, 11.87], [-3.58, 5.74, 12.44], [-1.0, 1.91, 13.61], [-3.5, 3.55, 14.18], [1.08, 7.94, 14.18], [-2.43, 5.74, 15.21], [-2.91, 7.29, 15.5], [-2.91, 4.2, 15.5], [-1.59, 3.38, 16.0], [2.99, 8.11, 16.0], [-3.88, 4.28, 16.82], [-3.88, 7.21, 16.82], [3.96, 8.03, 17.31], [-0.62, 3.46, 17.31], [-0.14, 1.91, 17.61], [-1.21, 4.11, 18.63], [-1.21, 7.38, 18.63], [-3.29, 5.74, 19.2], [-1.29, 1.91, 20.37], [-3.4, 3.54, 20.89], [1.18, 7.95, 20.9], [-4.38, 5.74, 21.93], [-3.96, 7.3, 22.23], [-3.96, 4.18, 22.22], [-0.71, 3.39, 22.73], [3.87, 8.1, 22.74], [-2.99, 4.22, 23.54], [-2.99, 7.26, 23.54], [2.94, 8.04, 24.09], [-1.64, 3.45, 24.09], [-2.08, 1.92, 24.38], [-1.1, 4.24, 25.33], [-1.1, 7.27, 25.33], [-3.62, 5.74, 25.68], [-2.55, 6.52, 38.99], [-4.49, 6.81, 38.25], [-3.6, 5.63, 36.6], [-5.54, 5.92, 35.74], [-2.55, 6.51, 34.12], [-4.49, 6.8, 33.27], [-3.6, 5.62, 31.63], [-5.54, 5.92, 30.83], [-2.53, 6.52, 29.2], [-4.47, 6.78, 28.46], [-4.31, 8.88, 38.99], [-6.25, 9.17, 38.25], [-5.37, 7.99, 36.6], [-7.3, 8.28, 35.74], [-4.31, 8.87, 34.12], [-6.25, 9.16, 33.27], [-5.37, 7.98, 31.62], [-7.31, 8.28, 30.82], [-4.3, 8.87, 29.17], [-6.25, 9.16, 28.46], [-6.07, 11.23, 38.99], [1.15, 3.86, 38.25], [-7.13, 10.34, 36.6], [0.09, 2.98, 35.74], [-6.07, 11.22, 34.12], [1.15, 3.86, 33.27], [-7.13, 10.34, 31.62], [0.1, 2.98, 30.82], [-6.06, 11.21, 29.15], [1.15, 3.87, 28.45], [1.33, 5.93, 38.99], [-0.61, 6.22, 38.25], [0.27, 5.04, 36.6], [-1.67, 5.33, 35.74], [1.33, 5.92, 34.12], [-0.61, 6.22, 33.27], [0.27, 5.03, 31.63], [-1.66, 5.32, 30.83], [1.34, 5.92, 29.22], [-0.59, 6.19, 28.47], [-4.66, 4.75, 38.99], [-2.02, 12.7, 38.25], [-1.14, 11.52, 36.6], [-3.08, 11.81, 35.74], [-4.66, 4.74, 34.12], [-2.02, 12.7, 33.27], [-1.14, 11.51, 31.63], [-3.07, 11.8, 30.84], [-4.67, 4.73, 29.19], [-2.03, 12.71, 28.47], [-6.43, 7.11, 38.99], [-8.36, 7.4, 38.25], [-2.9, 13.88, 36.6], [-4.84, 14.17, 35.74], [-6.42, 7.1, 34.12], [-8.36, 7.39, 33.27], [-2.9, 13.87, 31.63], [-4.84, 14.18, 30.83], [-6.41, 7.1, 29.16], [-8.35, 7.37, 28.45], [0.97, 1.81, 38.99], [-0.96, 2.1, 38.25], [-0.08, 0.92, 36.6], [2.56, 8.87, 35.74], [0.98, 1.8, 34.12], [-0.96, 2.09, 33.27], [-0.08, 0.92, 31.62], [2.56, 8.86, 30.82], [0.98, 1.8, 29.17], [-0.96, 2.09, 28.46], [-0.79, 4.16, 38.99], [-2.73, 4.45, 38.25], [-1.84, 3.27, 36.6], [-3.78, 3.57, 35.74], [-0.79, 4.15, 34.12], [-2.73, 4.45, 33.27], [-1.84, 3.26, 31.62], [-3.78, 3.56, 30.83], [-0.79, 4.15, 29.15], [-2.73, 4.46, 28.46], [-0.44, 8.29, 38.99], [-2.37, 8.58, 38.25], [-1.49, 7.4, 36.6], [-3.43, 7.69, 35.74], [-0.43, 8.28, 34.12], [-2.37, 8.57, 33.27], [-1.49, 7.39, 31.63], [-3.43, 7.69, 30.83], [-0.43, 8.28, 29.16], [-2.37, 8.56, 28.47], [-2.2, 10.64, 38.99], [-4.14, 10.93, 38.25], [-3.25, 9.75, 36.6], [-5.19, 10.05, 35.74], [-2.19, 10.63, 34.12], [-4.13, 10.93, 33.27], [-3.25, 9.75, 31.62], [-5.19, 10.04, 30.82], [-2.19, 10.63, 29.16], [-4.12, 10.93, 28.47], [-3.96, 13.0, 38.99], [3.26, 5.63, 38.25], [-5.01, 12.11, 36.6], [2.21, 4.74, 35.74], [-3.96, 12.99, 34.12], [3.26, 5.63, 33.27], [-5.01, 12.1, 31.63], [2.21, 4.74, 30.83], [-3.96, 12.98, 29.22], [3.27, 5.63, 28.47], [3.44, 7.7, 38.99], [1.5, 7.99, 38.25], [2.39, 6.81, 36.6], [0.45, 7.1, 35.74], [3.44, 7.69, 34.12], [1.5, 7.98, 33.27], [2.39, 6.8, 31.63], [0.45, 7.1, 30.83], [3.45, 7.69, 29.15], [1.51, 7.96, 28.46], [1.68, 10.05, 38.99], [-0.26, 10.34, 38.25], [0.62, 9.17, 36.6], [-1.31, 9.46, 35.74], [1.68, 10.05, 34.12], [-0.26, 10.34, 33.27], [0.63, 9.16, 31.62], [-1.31, 9.45, 30.82], [1.69, 10.04, 29.17], [-0.25, 10.33, 28.47]], "relaxed_positions_A": [[-1.32, 9.57, 7.09], [-3.4, 11.08, 7.44], [-3.4, 8.07, 7.44], [-4.38, 13.4, 8.41], [-8.51, 7.28, 8.7], [-3.93, 11.87, 8.7], [-0.7, 11.09, 9.22], [-0.7, 8.06, 9.22], [-2.99, 11.93, 10.05], [-7.57, 7.21, 10.04], [-1.66, 8.02, 10.55], [-1.66, 11.13, 10.55], [-2.1, 9.57, 10.83], [-1.08, 11.76, 11.87], [-5.66, 7.38, 11.87], [-3.58, 13.4, 12.44], [-1.0, 9.57, 13.61], [-3.5, 11.21, 14.18], [-3.5, 7.94, 14.18], [-2.43, 13.4, 15.21], [-7.49, 7.29, 15.5], [-2.91, 11.86, 15.5], [-1.59, 11.03, 16.0], [-1.59, 8.11, 16.0], [-3.88, 11.94, 16.82], [-8.46, 7.21, 16.82], [-0.62, 8.03, 17.31], [-0.62, 11.11, 17.31], [-0.14, 9.57, 17.61], [-1.21, 11.76, 18.63], [-5.79, 7.38, 18.63], [-3.29, 13.4, 19.2], [-1.29, 9.57, 20.37], [-3.42, 11.2, 20.93], [-3.42, 7.95, 20.93], [-4.45, 13.4, 22.0], [-8.56, 7.29, 22.26], [-3.98, 11.84, 22.26], [-0.7, 11.03, 22.76], [-0.7, 8.12, 22.77], [-2.98, 11.91, 23.56], [-7.58, 7.22, 23.57], [-1.65, 8.06, 24.1], [-1.65, 11.1, 24.1], [-2.14, 9.58, 24.38], [-1.11, 11.88, 25.36], [-5.73, 7.28, 25.4], [-3.63, 13.38, 25.68], [-5.9, 9.57, 7.09], [1.18, 3.42, 7.44], [-7.98, 8.07, 7.44], [0.2, 5.74, 8.41], [0.65, 7.28, 8.7], [0.65, 4.21, 8.7], [-5.28, 11.09, 9.22], [-5.28, 8.06, 9.22], [1.59, 4.27, 10.05], [1.59, 7.21, 10.04], [-6.24, 8.02, 10.55], [-6.24, 11.13, 10.55], [-6.68, 9.57, 10.83], [-5.66, 11.76, 11.87], [3.5, 7.38, 11.87], [1.0, 5.74, 12.44], [-5.58, 9.57, 13.61], [1.08, 3.55, 14.18], [-8.08, 7.94, 14.18], [2.15, 5.74, 15.21], [1.67, 7.29, 15.5], [1.67, 4.2, 15.5], [-6.17, 11.03, 16.0], [-6.17, 8.11, 16.0], [0.7, 4.28, 16.82], [0.7, 7.21, 16.82], [-5.2, 8.03, 17.31], [-5.2, 11.11, 17.31], [-4.72, 9.57, 17.61], [-5.79, 11.76, 18.63], [3.37, 7.38, 18.63], [1.29, 5.74, 19.2], [-5.87, 9.57, 20.37], [1.19, 3.55, 20.94], [-7.99, 7.93, 20.94], [0.16, 5.75, 22.0], [0.62, 7.3, 22.26], [0.62, 4.19, 22.26], [-5.28, 11.02, 22.79], [-5.29, 8.1, 22.79], [1.6, 4.26, 23.57], [1.59, 7.26, 23.58], [-6.26, 8.04, 24.12], [-6.25, 11.08, 24.12], [-6.75, 9.56, 24.38], [-5.72, 11.83, 25.4], [3.45, 7.27, 25.39], [0.97, 5.76, 25.69], [-1.32, 1.92, 7.09], [-3.4, 3.42, 7.44], [1.18, 8.07, 7.44], [-4.38, 5.74, 8.41], [-3.93, 7.28, 8.7], [-3.93, 4.21, 8.7], [-0.7, 3.43, 9.22], [3.88, 8.06, 9.22], [-2.99, 4.27, 10.05], [-2.99, 7.21, 10.04], [2.92, 8.02, 10.55], [-1.66, 3.47, 10.55], [-2.1, 1.92, 10.83], [-1.08, 4.11, 11.87], [-1.08, 7.38, 11.87], [-3.58, 5.74, 12.44], [-1.0, 1.91, 13.61], [-3.5, 3.55, 14.18], [1.08, 7.94, 14.18], [-2.43, 5.74, 15.21], [-2.91, 7.29, 15.5], [-2.91, 4.2, 15.5], [-1.59, 3.38, 16.0], [2.99, 8.11, 16.0], [-3.88, 4.28, 16.82], [-3.88, 7.21, 16.82], [3.96, 8.03, 17.31], [-0.62, 3.46, 17.31], [-0.14, 1.91, 17.61], [-1.21, 4.11, 18.63], [-1.21, 7.38, 18.63], [-3.29, 5.74, 19.2], [-1.29, 1.91, 20.37], [-3.39, 3.55, 20.93], [1.19, 7.94, 20.93], [-4.41, 5.74, 21.99], [-3.97, 7.3, 22.26], [-3.95, 4.19, 22.25], [-0.69, 3.37, 22.78], [3.88, 8.12, 22.79], [-2.98, 4.24, 23.56], [-2.98, 7.25, 23.56], [2.93, 8.05, 24.13], [-1.64, 3.44, 24.12], [-2.12, 1.92, 24.42], [-1.11, 4.23, 25.38], [-1.11, 7.29, 25.37], [-3.63, 5.75, 25.66], [-2.55, 6.52, 38.94], [-4.48, 6.81, 38.2], [-3.6, 5.63, 36.55], [-5.54, 5.92, 35.69], [-2.54, 6.51, 34.07], [-4.48, 6.8, 33.22], [-3.59, 5.62, 31.53], [-5.57, 5.97, 30.8], [-2.54, 6.5, 29.17], [-4.48, 6.8, 28.41], [-4.31, 8.87, 38.94], [-6.25, 9.16, 38.2], [-5.36, 7.98, 36.55], [-7.3, 8.28, 35.69], [-4.3, 8.86, 34.07], [-6.24, 9.16, 33.22], [-5.37, 7.98, 31.58], [-7.31, 8.28, 30.77], [-4.31, 8.87, 29.1], [-6.24, 9.16, 28.39], [-6.07, 11.23, 38.94], [1.15, 3.86, 38.2], [-7.12, 10.34, 36.55], [0.1, 2.97, 35.69], [-6.07, 11.22, 34.07], [1.16, 3.86, 33.22], [-7.12, 10.31, 31.57], [0.11, 2.98, 30.77], [-6.05, 11.22, 29.08], [1.17, 3.86, 28.39], [1.33, 5.93, 38.94], [-0.61, 6.22, 38.2], [0.28, 5.04, 36.55], [-1.66, 5.33, 35.69], [1.33, 5.92, 34.07], [-0.61, 6.21, 33.22], [0.32, 5.04, 31.56], [-1.62, 5.26, 30.79], [1.34, 5.92, 29.21], [-0.59, 6.2, 28.42], [-4.66, 4.75, 38.94], [-2.02, 12.7, 38.2], [-1.13, 11.52, 36.55], [-3.07, 11.81, 35.69], [-4.66, 4.74, 34.07], [-2.02, 12.69, 33.22], [-1.11, 11.54, 31.58], [-3.02, 11.7, 30.79], [-4.66, 4.75, 29.16], [-2.03, 12.71, 28.42], [-6.42, 7.11, 38.94], [-8.36, 7.4, 38.2], [-2.89, 13.88, 36.55], [-4.83, 14.17, 35.69], [-6.42, 7.1, 34.07], [-8.36, 7.39, 33.22], [-2.94, 13.88, 31.55], [-4.9, 14.29, 30.78], [-6.43, 7.1, 29.11], [-8.36, 7.4, 28.39], [0.98, 1.8, 38.94], [-0.96, 2.1, 38.2], [-0.08, 0.92, 36.55], [2.57, 8.87, 35.69], [0.98, 1.8, 34.07], [-0.96, 2.09, 33.22], [-0.08, 0.95, 31.57], [2.55, 8.88, 30.76], [0.98, 1.8, 29.1], [-0.96, 2.09, 28.39], [-0.78, 4.16, 38.94], [-2.72, 4.45, 38.2], [-1.84, 3.27, 36.55], [-3.78, 3.56, 35.69], [-0.78, 4.15, 34.07], [-2.72, 4.45, 33.22], [-1.83, 3.26, 31.58], [-3.74, 3.51, 30.78], [-0.77, 4.15, 29.1], [-2.73, 4.45, 28.4], [-0.43, 8.28, 38.94], [-2.37, 8.57, 38.2], [-1.49, 7.4, 36.55], [-3.42, 7.69, 35.69], [-0.43, 8.28, 34.07], [-2.37, 8.57, 33.22], [-1.52, 7.37, 31.58], [-3.46, 7.75, 30.78], [-0.45, 8.28, 29.09], [-2.38, 8.58, 28.39], [-2.19, 10.64, 38.94], [-4.13, 10.93, 38.2], [-3.25, 9.75, 36.55], [-5.19, 10.04, 35.69], [-2.19, 10.63, 34.07], [-4.13, 10.93, 33.22], [-3.24, 9.73, 31.58], [-5.17, 10.02, 30.77], [-2.18, 10.63, 29.09], [-4.11, 10.92, 28.39], [-3.96, 13.0, 38.94], [3.27, 5.63, 38.2], [-5.01, 12.11, 36.55], [2.21, 4.74, 35.69], [-3.95, 12.99, 34.07], [3.27, 5.62, 33.22], [-4.96, 12.11, 31.57], [2.28, 4.64, 30.79], [-3.96, 12.99, 29.21], [3.27, 5.63, 28.43], [3.44, 7.69, 38.94], [1.51, 7.99, 38.2], [2.39, 6.81, 36.55], [0.45, 7.1, 35.69], [3.45, 7.69, 34.07], [1.51, 7.98, 33.22], [2.34, 6.79, 31.57], [0.4, 7.2, 30.79], [3.43, 7.7, 29.08], [1.49, 7.99, 28.39], [1.68, 10.05, 38.94], [-0.26, 10.34, 38.2], [0.63, 9.16, 36.55], [-1.31, 9.45, 35.69], [1.69, 10.04, 34.07], [-0.25, 10.34, 33.22], [0.62, 9.18, 31.58], [-1.31, 9.45, 30.77], [1.69, 10.04, 29.1], [-0.25, 10.33, 28.39]], "largest_force_eV_per_A": 0.07}, "run_times": ["structure search with the learned potential PET-MAD and D3 (274 atoms): 876 s on 16 vCPUs (AMD EPYC).", "r²SCAN+rVV10 potentials and edges of a bulk crystal in our DFT code (32 atoms): 9 s on 16 vCPUs (AMD EPYC).", "HSE06 band edges of a bulk crystal in our DFT code (32 atoms): 20 s on 60 vCPUs (Intel Xeon).", "r²SCAN+rVV10 relaxation of a slab in our DFT code, 3 runs (130 to 274 atoms): 107 to 2,167 s each on 16 vCPUs (Intel Xeon).", "r²SCAN+rVV10 single point of a slab in our DFT code (274 atoms): 313 s on 60 vCPUs (Intel Xeon).", "r²SCAN+rVV10 single point of a slab in our DFT code, 2 runs (130 to 144 atoms): 196 to 205 s each on 16 vCPUs (Intel Xeon)."]}